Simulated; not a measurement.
{"formula": "MnAlCm3S7", "space_group": "P6_3", "property": "orbital make-up of the electronic states", "method": {"name": "r²SCAN, with Löwdin's projections of the states", "program": "our DFT code", "known_error": "In our tests on 61 crystals, our DFT code and VASP agreed within 0.05 eV on a centre and 1 point on a share nine times in ten, but another choice of orbitals often changes a share by 10 to 60% of itself, and typically moves a centre by 0.1 eV, or by 0.3 for an early metal's d and 0.7 for a metal's p."}, "notes": ["Our DFT code projects the states on free atoms' orbitals, made orthogonal by Löwdin's method, and our own script averages over energy, so counts and shares are approximate.", "A shell's centre is the mean energy of the middle 80% of its filled states, over all its element's atoms, and its marks are the means around their 10% and 90% points. Its count includes its share of the bonds, so a formally empty shell has one too.", "Energies are from the valence-band top, and states are counted down to −12 eV, or −17 for Al 3p, Cm 6d and S 3p. A shell may have gaps between its marks, so its centre is a mean and needn't be a level. Weight in a distant band can pull a mark far out, and the centre too.", "In reality the 5f states of Cm are much changed by spin–orbit coupling and by correlation, which are left out, so their figures are only a rough guide.", "The shares of the highest filled and the lowest empty state are means over any states that are degenerate with them. Those within 0.3 eV can differ, since a flatter band nearby can outweigh that state.", "The rest of the states lies in shells that aren't named, such as most elements' outer s, or in no orbital, as between the atoms. Most metals' empty p shells aren't projected on, so their neighbours' counts and shares take in part of that weight.", "The d shell of Cm is wide enough to take in part of the neighbours' states, so its weight in the filled states can be too high.", "The remaining notes are on the crystal's structure and ground state.", "Nearly all the compounds of Cm from which the hull is built are copies of like elements' compounds, so a missing competing phase is likelier than usual.", "r²SCAN can choose the wrong magnetic order, or give one to a crystal that really has none."], "caution": "The crystal's structure or ground state is in some doubt; see the notes after the results.", "values": {"filled_shells": {"Mn 3d": {"electrons_per_atom": 5.3, "centre_eV": -2.67, "lower_mark_eV": -4.3, "upper_mark_eV": -0.6}, "Al 3p": {"electrons_per_atom": 1.6, "centre_eV": null, "lower_mark_eV": null, "upper_mark_eV": -2.2}, "Cm 6d": {"electrons_per_atom": 1.8, "centre_eV": null, "lower_mark_eV": null, "upper_mark_eV": -1.5}, "Cm 5f": {"electrons_per_atom": 7.1, "centre_eV": -2.96, "lower_mark_eV": -3.4, "upper_mark_eV": -2.2}, "S 3p": {"electrons_per_atom": 4.7, "centre_eV": -2.75, "lower_mark_eV": -4.7, "upper_mark_eV": -1.1}}, "shares_within_0.3_eV_of_the_valence_band_top_percent": {"S 3p": 55, "Mn 3d": 32, "Cm 6d": 6, "Cm 5f": 4, "the rest": 3}, "shares_within_0.3_eV_of_the_conduction_band_bottom_percent": {"Cm 5f": 43, "Mn 3d": 26, "Cm 6d": 21, "S 3p": 3, "the rest": 7}, "shares_of_the_highest_filled_state_percent": {"S 3p": 60, "Mn 3d": 29, "Cm 6d": 5, "Cm 5f": 4, "the rest": 3}, "shares_of_the_lowest_empty_state_percent": {"Cm 6d": 31, "Mn 3d": 29, "Cm 5f": 27, "S 3p": 4, "the rest": 8}}, "structure": {"cell": {"a": 9.846, "c": 6.174}, "sites": [["Mn", "2a", 0, 0, 0], ["Al", "2b", "1/3", "2/3", 0.108], ["Cm", "6c", 0.1508, 0.3785, 0.6855], ["S", "2b", "1/3", "2/3", 0.4693], ["S", "6c", 0.0949, 0.5732, 0.9577], ["S", "6c", 0.1, 0.2392, 0.2637]], "relaxed_in": "r²SCAN", "starting_structure": "a guess, made by putting other elements into another crystal's structure, with its cell estimated from like compounds, by learned potentials and a fit to DFT's volumes"}, "ground_state": {"method": "r²SCAN", "program": "our DFT code", "energy_above_hull_meV_per_atom": 0, "magnetic_order": "antiferromagnetic"}, "notes_on_the_results": {"notes": ["Part of Al 3p lies far down, among the s bands, which pull its lower mark down to −12.6 eV, and can pull its centre too, which comes out at −6.89 eV, so neither is given as a value.", "Part of Cm 6d lies far down, among the s bands, which pull its lower mark down to −12.5 eV, and can pull its centre too, which comes out at −4.48 eV, so neither is given as a value.", "The remaining notes are on the crystal's structure and ground state.", "Without a U, the gap in r²SCAN of a compound with moments on an open d shell can be several times too narrow."]}, "run_times": {"this_property": ["Our DFT code, r²SCAN single point with density of states (48 atoms, 36 k-points, 216-point k-mesh for the density of states, spin-polarised): 25 min on 16 vCPUs (Intel Xeon)."]}}